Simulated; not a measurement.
{"series": "Adsorption of oxidants on GaAs(110), with one OH on each top Ga and one H on each top As", "what_changes": "the oxidant", "about": "These values are gathered from the members' own records, and the series may have further members that aren't given here. A pair of members is compared in the methods that have both. The methods disagree on it if two put it in opposite orders, each by more than any stated margin, and it's otherwise too close to tell if one is within that margin. Signs are counted likewise. A percentage is null where the mean size is within the margin. Agreement between methods doesn't show that they're right.", "quantities": [{"quantity": "adsorption energy, in eV", "methods_and_checks": ["Plane-wave PAW DFT, with one adsorbate in a periodic slab's cell. A learned potential proposed the poses, r²SCAN+rVV10 relaxed the best, and the other functionals took its lowest structure, which they relaxed again on metals and left as it was elsewhere, so another form may be lower in them. Each value is for the lowest structure found in which the adsorbate stays whole, counted from the clean slab and the free adsorbate, and is negative for binding. A member that reacted in every start, or in effect in its lowest structure, is missing. Reactions weren't searched for and no barrier was calculated, so a member with no remark on a lower product may be only metastable too. Members can also differ in their cell, as each one's coverage shows, and unlike surfaces in their slab's thickness and in how fully they're ended."], "members": [{"member": "H2O", "note": "0.7 per nm²; hydrogen-bonded; counted from a metastable form of the clean slab; the search also met a lower product of a reaction, at -1.12 eV in r²SCAN+rVV10; its class is unchecked against measurements", "r²SCAN+rVV10": -0.7, "rev-vdW-DF2": -0.66, "RPBE-D3": -0.59, "HSE06-D3": -0.68, "ωB97M-V": -0.64}, {"member": "O2", "note": "0.7 per nm²; O bonded to the surface's Ga at 1.87 Å, with 2 As–Ga bonds of the slab opened, reaching below the outermost atoms; counted from a metastable form of the clean slab; its class is unchecked against measurements", "r²SCAN+rVV10": -0.55, "rev-vdW-DF2": -0.71, "RPBE-D3": -0.16, "HSE06-D3": -0.21, "ωB97M-V": -0.69}, {"member": "O3", "note": "0.7 per nm²; O bonded to the surface's As at 1.80 Å, with 1 As–Ga bond of the slab opened, reaching below the outermost atoms; counted from a metastable form of the clean slab; the search also met a lower product of a reaction, at -2.44 eV in r²SCAN+rVV10; its class is unchecked against measurements", "r²SCAN+rVV10": -1.92, "rev-vdW-DF2": -1.72, "RPBE-D3": -1.38, "HSE06-D3": -1.64, "ωB97M-V": -2.03}], "agreement": {"margin": 0.05, "all methods": {"on_each_member's_sign": {"agree": 3, "disagree": 0}, "on_each_pair's_order": {"agree": 2, "disagree": 0, "too_close_to_tell": 1}}, "rev-vdW-DF2 against r²SCAN+rVV10": {"on_each_member's_sign": {"agree": 3, "disagree": 0}, "on_each_pair's_order": {"agree": 2, "disagree": 0, "too_close_to_tell": 1}, "mean_difference": 0.0267, "mean_absolute_difference_as_percent_of_the_mean_size": 12.6, "mean_absolute_difference_in_changes_between_members_as_percent_of_their_mean_size": 26.3}, "RPBE-D3 against r²SCAN+rVV10": {"on_each_member's_sign": {"agree": 3, "disagree": 0}, "on_each_pair's_order": {"agree": 3, "disagree": 0}, "mean_difference": 0.347, "mean_absolute_difference_as_percent_of_the_mean_size": 32.8, "mean_absolute_difference_in_changes_between_members_as_percent_of_their_mean_size": 31.4}, "HSE06-D3 against r²SCAN+rVV10": {"on_each_member's_sign": {"agree": 3, "disagree": 0}, "on_each_pair's_order": {"agree": 3, "disagree": 0}, "mean_difference": 0.213, "mean_absolute_difference_as_percent_of_the_mean_size": 20.2, "mean_absolute_difference_in_changes_between_members_as_percent_of_their_mean_size": 23.4}, "ωB97M-V against r²SCAN+rVV10": {"on_each_member's_sign": {"agree": 3, "disagree": 0}, "on_each_pair's_order": {"agree": 2, "disagree": 0, "too_close_to_tell": 1}, "mean_difference": -0.0633, "mean_absolute_difference_as_percent_of_the_mean_size": 9.8, "mean_absolute_difference_in_changes_between_members_as_percent_of_their_mean_size": 14.6}}}]}